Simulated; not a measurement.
{"material": "Pnma Sn₂S₃(001) on C2/c CaAl₄O₇(100)", "family": "junctions of semiconductors and insulators", "design": {"substrate": "CaAl4O7", "film": "Sn2S3", "fit": 1}, "method": "One abrupt interface between two stoichiometric slabs in vacuum, at 0 K, with the film strained to the substrate. Each crystal was relaxed beforehand in r²SCAN+rVV10 in VASP. The learned potential PET-MAD ranked its faces and endings, and with D3 chose the arrangement, and but for a ferromagnet set the film's thinning and inner displacements and each slab's far face, which DFT holds as they are. r²SCAN+rVV10 in our DFT code (PAW, 480 eV, dipole correction) relaxed up to 6 Å on each side of the interface, and the same atoms of each slab alone, for up to three pairs of endings. The values are those of the pair with the highest work of separation less what its two cuts cost in the potential. Band edges are those of the unstrained bulk crystals in HSE06, plus any spin–orbit shift from r²SCAN in VASP, lined up by the atoms' potentials in each slab's middle, and followed to the interface along any field there.", "check_against_measurements": {"summary": "The valence offsets were compared with published measurements on 103 pairs, whatever face was measured, and the conduction offsets on 40, many of them derived from measured gaps. They were 0.91 and 0.93 eV off (root mean square). Half of the valence offsets were within 0.38 eV, but 19 missed by over 1 eV, and the worst by 3.9 eV. Sorted afterwards, those with a face that is said to be made neutral by a partly filled plane, or with a warning of a field, did no better than predicting no change, and those with a gap of over 6 eV were about 1.2 eV off. The work and the dipole are unchecked. About a fifth of the library was added after this comparison: most of its magnets, ordered alloys and semimetals, every crystal of over 24 atoms, and those with Pr, Nd or a noble gas.", "properties": {"valence offset": {"bar": "missed, with a mean error in a change of 0.92 eV, against a bar of 0.35 and 1.76 for predicting no change", "least_change_taken_as_resolved": "0.95 eV"}, "conduction offset": {"bar": "missed, with a mean error in a change of 0.70 eV, against a bar of 0.35 and 1.42 for predicting no change", "least_change_taken_as_resolved": "0.95 eV"}}}, "known_limit": "An outer plane is only partly filled on CaAl₄O₇(100) (which keeps CaO of a plane of Ca₂O₂). Such a face's bare levels may be far from a real surface's, and so may the line-up where the crystals hardly bond. The comparison with measurements didn't count these among its partly filled polar planes.", "warnings": ["Nothing tests whether the two crystals would react, or whether this interface could be grown. Other faces, endings or oxygen contents can give very different values."], "substrate": {"formula": "CaAl4O7", "space_group": "C2/c", "lattice_lengths_A": [12.825, 8.862, 5.441], "face": "(100)", "cells_in_the_ending": 1, "outer_planes_before_relaxing": "CaO, Al₂O₄ at 1.4 Å, Al₂ at 2.0 Å, O₂ at 2.4 Å", "hse06_gap_eV": 5.88, "spin_orbit_coupling_included": false, "bare_ionisation_energy_eV": 6.98, "bare_electron_affinity_eV": 1.1}, "film": {"formula": "Sn2S3", "space_group": "Pnma", "lattice_lengths_A": [8.954, 3.755, 14.103], "face": "(001)", "cells_in_the_ending": 1, "outer_planes_before_relaxing": "S, Sn at 0.6 Å, S at 1.5 Å, Sn at 2.3 Å", "hse06_gap_eV": 1.22, "spin_orbit_coupling_included": true, "bare_ionisation_energy_eV": 5.56, "bare_electron_affinity_eV": 4.33}, "fit": "3 cells of Sn₂S₃(001) on 2 of CaAl₄O₇(100), with [100] along [010], in 96.4 Å² and 264 atoms; the film is strained by −1.0% and −3.4% in the plane and +2.5% along its normal", "values": {"valence_offset_eV": 3.33, "conduction_offset_eV": -1.33, "work_of_separation_J_per_m2": 0.48, "shortest_distance_across_A": 2.09, "interface_dipole_eV": 1.9, "alignment": "straddling (type I), with the lower conduction edge in Sn₂S₃ and the higher valence edge in Sn₂S₃"}, "standard_errors": {}, "definitions": {"valence_offset_eV": "The film's valence edge less the substrate's.", "conduction_offset_eV": "The film's conduction edge less the substrate's.", "work_of_separation_J_per_m2": "The energy to part the interface into two relaxed slabs, with the film still strained.", "shortest_distance_across_A": "The shortest distance between an atom of the substrate and one of the film.", "interface_dipole_eV": "How far joining raises the film's levels against the substrate's, from where a common vacuum level puts them."}, "search": ["the learned potential PET-MAD, with D3's dispersion, relaxed 32 placings, and has a work of separation of 0.52 J/m² for this one", "CaAl₄O₇ ends, before relaxing and in one cell of its face, in CaO, Al₂O₄ at 1.4 Å, Al₂ at 2.0 Å, O₂ at 2.4 Å", "Sn₂S₃ ends, before relaxing and in one cell of its face, in S, Sn at 0.6 Å, S at 1.5 Å, Sn at 2.3 Å"], "other_endings": [], "bonding": "shortest distance across 2.09 Å (Sn–O, the film's atom first); contacts within 1.17 times their covalent radii and 0.7 Å of both atoms' shortest: Sn–O 1.0 per nm² at 2.09 Å, S–Ca 3.1 per nm² at 2.75–3.24 Å", "structure": {"cell_A": [[0.0, 8.862, 0.0], [-10.882, 0.0, 0.0], [0.0, 0.0, 61.44]], "symbols": "Ca O O O O O Al Al Al Al O O O O Al Al Al Al O O O O Ca Ca O O O O O O Al Al Al Al O O O O Al Al Al Al O O O O Ca Ca O O O O O O Al Al Al Al O O O O Al Al Al Al O O O O Ca O Ca O O O O O Al Al Al Al O O O O Al Al Al Al O O O O Ca Ca O O O O O O Al Al Al Al O O O O Al Al Al Al O O O O Ca Ca O O O O O O Al Al Al Al O O O O Al Al Al Al O O O O Ca O S Sn S Sn S S Sn S Sn S S Sn S Sn S S Sn S Sn S S Sn S Sn S S Sn S Sn S S Sn S Sn S S Sn S Sn S S Sn S Sn S S Sn S Sn S S Sn S Sn S S Sn S Sn S S Sn S Sn S S Sn S Sn S S Sn S Sn S S Sn S Sn S S Sn S Sn S S Sn S Sn S S Sn S Sn S S Sn S Sn S S Sn S Sn S S Sn S Sn S S Sn S Sn S S Sn S Sn S", "substrate_atoms": 144, "positions_from_the_learned_potential_A": [[-1.38, 6.54, 7.24], [-2.25, 8.64, 6.83], [-10.77, 5.06, 7.88], [-2.44, 4.48, 7.65], [-3.21, 6.87, 8.52], [-0.46, 2.26, 7.72], [-3.56, 8.49, 8.09], [-1.22, 0.77, 7.9], [-3.74, 5.21, 8.51], [-0.99, 3.76, 8.3], [-5.35, 8.49, 8.55], [-2.66, 0.88, 8.99], [-3.91, 4.71, 10.2], [-1.19, 3.86, 10.14], [-5.34, 8.08, 10.44], [-2.61, 0.8, 10.72], [-0.04, 4.89, 11.05], [-2.7, 3.84, 11.12], [-0.55, 6.55, 10.94], [-3.18, 2.24, 11.44], [-3.75, 8.39, 11.12], [-0.98, 0.39, 11.16], [-5.04, 1.71, 12.58], [-2.32, 7.16, 12.58], [-5.04, 4.14, 12.58], [-2.32, 4.72, 12.58], [-3.62, 0.47, 13.99], [-0.9, 8.4, 13.99], [-1.33, 2.26, 14.04], [-4.05, 6.6, 14.04], [-1.84, 3.91, 14.05], [-4.56, 4.95, 14.05], [-2.01, 0.77, 14.58], [-4.73, 8.1, 14.58], [-3.4, 3.93, 14.95], [-0.68, 4.94, 14.95], [-2.11, 0.5, 16.35], [-4.83, 8.36, 16.35], [-3.51, 3.66, 16.71], [-0.79, 5.2, 16.71], [-3.68, 0.52, 17.24], [-0.96, 8.34, 17.24], [-4.19, 2.17, 17.26], [-1.47, 6.69, 17.26], [-1.9, 3.96, 17.31], [-4.62, 4.9, 17.31], [-3.2, 6.14, 18.72], [-0.48, 2.73, 18.72], [-3.2, 8.57, 18.72], [-0.48, 0.29, 18.72], [-1.77, 4.9, 20.05], [-4.52, 4.02, 20.03], [-4.95, 6.75, 20.21], [-2.28, 2.17, 19.95], [-5.49, 8.4, 20.26], [-2.8, 0.56, 20.19], [-0.2, 5.22, 20.75], [-2.89, 3.64, 20.55], [-1.6, 8.51, 21.1], [-4.33, 0.57, 21.14], [-0.36, 4.85, 22.52], [-2.96, 3.79, 22.27], [-1.77, 8.18, 22.85], [-4.51, 0.77, 22.98], [-2.01, 4.97, 23.2], [-4.34, 3.77, 23.4], [-2.46, 6.6, 23.0], [-5.1, 2.29, 23.5], [-0.14, 8.23, 23.4], [-3.0, 0.23, 23.65], [-3.99, 7.15, 24.56], [-3.23, 4.6, 24.57], [-6.82, 6.54, 7.24], [-7.69, 8.64, 6.83], [-5.32, 5.06, 7.88], [-7.88, 4.48, 7.65], [-8.65, 6.87, 8.52], [-5.91, 2.26, 7.72], [-9.0, 8.49, 8.09], [-6.66, 0.77, 7.9], [-9.18, 5.21, 8.51], [-6.43, 3.76, 8.3], [-10.79, 8.49, 8.55], [-8.1, 0.88, 8.99], [-9.36, 4.71, 10.2], [-6.63, 3.86, 10.14], [-10.78, 8.08, 10.44], [-8.05, 0.8, 10.72], [-5.48, 4.89, 11.05], [-8.14, 3.84, 11.12], [-5.99, 6.55, 10.94], [-8.62, 2.24, 11.44], [-9.2, 8.39, 11.12], [-6.42, 0.39, 11.16], [-10.48, 1.71, 12.58], [-7.76, 7.16, 12.58], [-10.48, 4.14, 12.58], [-7.76, 4.72, 12.58], [-9.06, 0.47, 13.99], [-6.34, 8.4, 13.99], [-6.77, 2.26, 14.04], [-9.49, 6.6, 14.04], [-7.28, 3.91, 14.05], [-10.0, 4.95, 14.05], [-7.45, 0.77, 14.58], [-10.17, 8.1, 14.58], [-8.85, 3.93, 14.95], [-6.13, 4.94, 14.95], [-7.55, 0.5, 16.35], [-10.27, 8.36, 16.35], [-8.95, 3.66, 16.71], [-6.23, 5.2, 16.71], [-9.12, 0.52, 17.24], [-6.4, 8.34, 17.24], [-9.63, 2.17, 17.26], [-6.91, 6.69, 17.26], [-7.34, 3.96, 17.31], [-10.06, 4.9, 17.31], [-8.64, 6.14, 18.72], [-5.92, 2.73, 18.72], [-8.64, 8.57, 18.72], [-5.92, 0.29, 18.72], [-7.22, 4.97, 20.7], [-9.93, 4.03, 20.12], [-10.39, 6.73, 20.22], [-7.67, 2.19, 20.11], [-0.04, 8.38, 20.23], [-8.21, 0.53, 20.21], [-5.44, 5.24, 20.84], [-8.42, 3.57, 20.8], [-7.05, 8.45, 21.15], [-9.75, 0.54, 21.12], [-5.51, 4.96, 22.65], [-8.48, 3.8, 22.57], [-7.21, 8.17, 22.96], [-9.97, 0.7, 22.94], [-7.3, 5.09, 22.61], [-10.08, 3.77, 23.4], [-7.82, 6.54, 23.26], [-10.68, 2.2, 23.31], [-5.56, 8.31, 23.46], [-8.48, 0.22, 23.66], [-9.63, 7.0, 24.61], [-9.95, 4.69, 24.85], [-8.49, 1.71, 54.61], [-6.67, 8.85, 53.88], [-6.68, 4.54, 53.06], [-8.49, 2.88, 52.37], [-8.49, 7.26, 51.46], [-6.67, 1.26, 51.57], [-6.67, 5.65, 50.72], [-8.48, 3.99, 50.0], [-8.48, 8.52, 49.06], [-6.67, 6.75, 48.44], [-6.67, 2.31, 47.34], [-8.48, 4.08, 46.71], [-8.48, 8.43, 45.8], [-6.67, 1.23, 45.06], [-6.66, 5.64, 44.28], [-8.48, 2.81, 44.26], [-8.48, 7.23, 43.49], [-6.67, 0.02, 42.74], [-6.67, 4.37, 41.84], [-8.48, 6.14, 41.21], [-8.48, 1.71, 40.11], [-6.67, 8.8, 39.48], [-6.67, 4.45, 38.57], [-8.48, 2.8, 37.83], [-8.48, 7.24, 37.04], [-6.67, 1.21, 37.04], [-6.67, 5.66, 36.25], [-8.48, 4.0, 35.51], [-8.48, 8.52, 34.6], [-6.67, 6.75, 33.98], [-6.67, 2.31, 32.88], [-8.48, 4.08, 32.25], [-8.49, 8.44, 31.42], [-6.66, 1.18, 30.62], [-6.65, 5.6, 29.91], [-8.48, 2.78, 29.85], [-8.54, 7.2, 29.17], [-6.66, 8.81, 28.35], [-6.72, 4.17, 27.72], [-8.4, 6.05, 26.95], [-1.23, 1.71, 54.61], [-10.3, 8.85, 53.88], [-10.3, 4.54, 53.06], [-1.23, 2.88, 52.37], [-1.23, 7.26, 51.46], [-10.3, 1.26, 51.57], [-10.3, 5.65, 50.72], [-1.23, 3.99, 50.0], [-1.23, 8.52, 49.06], [-10.3, 6.75, 48.44], [-10.3, 2.31, 47.34], [-1.23, 4.08, 46.71], [-1.23, 8.43, 45.8], [-10.3, 1.23, 45.06], [-10.29, 5.64, 44.28], [-1.23, 2.81, 44.26], [-1.22, 7.23, 43.49], [-10.29, 0.02, 42.74], [-10.29, 4.37, 41.84], [-1.23, 6.14, 41.21], [-1.23, 1.71, 40.11], [-10.29, 8.8, 39.48], [-10.3, 4.45, 38.57], [-1.23, 2.8, 37.83], [-1.23, 7.24, 37.04], [-10.3, 1.21, 37.04], [-10.3, 5.66, 36.25], [-1.23, 4.0, 35.51], [-1.23, 8.52, 34.6], [-10.3, 6.75, 33.98], [-10.3, 2.31, 32.88], [-1.23, 4.08, 32.25], [-1.24, 8.41, 31.36], [-10.34, 1.2, 30.6], [-10.34, 5.64, 29.87], [-1.23, 2.8, 29.83], [-1.23, 7.17, 29.02], [-10.29, 0.0, 28.29], [-10.31, 4.28, 26.84], [-1.23, 6.25, 26.58], [-4.86, 1.71, 54.61], [-3.04, 8.85, 53.88], [-3.05, 4.54, 53.06], [-4.86, 2.88, 52.37], [-4.86, 7.26, 51.46], [-3.05, 1.26, 51.57], [-3.04, 5.65, 50.72], [-4.86, 3.99, 50.0], [-4.86, 8.52, 49.06], [-3.04, 6.75, 48.44], [-3.04, 2.31, 47.34], [-4.85, 4.08, 46.71], [-4.85, 8.43, 45.8], [-3.04, 1.23, 45.06], [-3.04, 5.64, 44.28], [-4.85, 2.81, 44.26], [-4.85, 7.23, 43.49], [-3.04, 0.02, 42.74], [-3.04, 4.37, 41.84], [-4.85, 6.14, 41.21], [-4.85, 1.71, 40.11], [-3.04, 8.8, 39.48], [-3.04, 4.45, 38.57], [-4.85, 2.8, 37.83], [-4.86, 7.24, 37.04], [-3.04, 1.21, 37.04], [-3.04, 5.66, 36.25], [-4.86, 4.0, 35.51], [-4.86, 8.52, 34.6], [-3.04, 6.75, 33.98], [-3.04, 2.31, 32.88], [-4.85, 4.08, 32.25], [-4.84, 8.42, 31.4], [-3.01, 1.2, 30.6], [-3.02, 5.6, 29.75], [-4.85, 2.78, 29.84], [-4.81, 7.2, 29.12], [-3.05, 8.85, 28.27], [-2.97, 4.3, 26.81], [-4.96, 5.96, 26.85]], "relaxed_positions_A": [[-1.38, 6.54, 7.24], [-2.25, 8.64, 6.83], [-10.77, 5.06, 7.88], [-2.44, 4.48, 7.65], [-3.21, 6.87, 8.52], [-0.46, 2.26, 7.72], [-3.56, 8.49, 8.09], [-1.22, 0.77, 7.9], [-3.74, 5.21, 8.51], [-0.99, 3.76, 8.3], [-5.35, 8.49, 8.55], [-2.66, 0.88, 8.99], [-3.91, 4.71, 10.2], [-1.19, 3.86, 10.14], [-5.34, 8.08, 10.44], [-2.61, 0.8, 10.72], [-0.04, 4.89, 11.05], [-2.7, 3.84, 11.12], [-0.55, 6.55, 10.94], [-3.18, 2.24, 11.44], [-3.75, 8.39, 11.12], [-0.98, 0.39, 11.16], [-5.04, 1.71, 12.58], [-2.32, 7.16, 12.58], [-5.04, 4.14, 12.58], [-2.32, 4.72, 12.58], [-3.62, 0.47, 13.99], [-0.9, 8.4, 13.99], [-1.33, 2.26, 14.04], [-4.05, 6.6, 14.04], [-1.84, 3.91, 14.05], [-4.56, 4.95, 14.05], [-2.01, 0.77, 14.58], [-4.73, 8.1, 14.58], [-3.4, 3.93, 14.95], [-0.68, 4.94, 14.95], [-2.11, 0.5, 16.35], [-4.83, 8.36, 16.35], [-3.51, 3.66, 16.71], [-0.79, 5.2, 16.71], [-3.68, 0.52, 17.24], [-0.96, 8.34, 17.24], [-4.19, 2.17, 17.26], [-1.47, 6.69, 17.26], [-1.9, 3.96, 17.31], [-4.62, 4.9, 17.31], [-3.2, 6.14, 18.72], [-0.48, 2.73, 18.72], [-3.2, 8.57, 18.72], [-0.48, 0.29, 18.72], [-1.77, 4.89, 20.04], [-4.52, 4.02, 20.02], [-4.96, 6.74, 20.19], [-2.29, 2.17, 19.93], [-5.48, 8.4, 20.26], [-2.79, 0.55, 20.19], [-0.21, 5.22, 20.75], [-2.89, 3.64, 20.54], [-1.59, 8.52, 21.1], [-4.33, 0.56, 21.14], [-0.38, 4.83, 22.49], [-2.97, 3.79, 22.26], [-1.75, 8.18, 22.84], [-4.49, 0.75, 22.98], [-2.03, 4.97, 23.2], [-4.34, 3.77, 23.4], [-2.45, 6.6, 22.97], [-5.09, 2.27, 23.48], [-0.12, 8.23, 23.39], [-2.98, 0.23, 23.64], [-3.94, 7.14, 24.58], [-3.24, 4.62, 24.56], [-6.82, 6.54, 7.24], [-7.69, 8.64, 6.83], [-5.32, 5.06, 7.88], [-7.88, 4.48, 7.65], [-8.65, 6.87, 8.52], [-5.91, 2.26, 7.72], [-9.0, 8.49, 8.09], [-6.66, 0.77, 7.9], [-9.18, 5.21, 8.51], [-6.43, 3.76, 8.3], [-10.79, 8.49, 8.55], [-8.1, 0.88, 8.99], [-9.36, 4.71, 10.2], [-6.63, 3.86, 10.14], [-10.78, 8.08, 10.44], [-8.05, 0.8, 10.72], [-5.48, 4.89, 11.05], [-8.14, 3.84, 11.12], [-5.99, 6.55, 10.94], [-8.62, 2.24, 11.44], [-9.2, 8.39, 11.12], [-6.42, 0.39, 11.16], [-10.48, 1.71, 12.58], [-7.76, 7.16, 12.58], [-10.48, 4.14, 12.58], [-7.76, 4.72, 12.58], [-9.06, 0.47, 13.99], [-6.34, 8.4, 13.99], [-6.77, 2.26, 14.04], [-9.49, 6.6, 14.04], [-7.28, 3.91, 14.05], [-10.0, 4.95, 14.05], [-7.45, 0.77, 14.58], [-10.17, 8.1, 14.58], [-8.85, 3.93, 14.95], [-6.13, 4.94, 14.95], [-7.55, 0.5, 16.35], [-10.27, 8.36, 16.35], [-8.95, 3.66, 16.71], [-6.23, 5.2, 16.71], [-9.12, 0.52, 17.24], [-6.4, 8.34, 17.24], [-9.63, 2.17, 17.26], [-6.91, 6.69, 17.26], [-7.34, 3.96, 17.31], [-10.06, 4.9, 17.31], [-8.64, 6.14, 18.72], [-5.92, 2.73, 18.72], [-8.64, 8.57, 18.72], [-5.92, 0.29, 18.72], [-7.23, 4.97, 20.69], [-9.93, 4.04, 20.1], [-10.4, 6.72, 20.21], [-7.68, 2.19, 20.09], [-0.03, 8.38, 20.23], [-8.21, 0.53, 20.21], [-5.44, 5.23, 20.83], [-8.43, 3.57, 20.79], [-7.04, 8.45, 21.16], [-9.74, 0.54, 21.11], [-5.53, 4.93, 22.63], [-8.5, 3.81, 22.56], [-7.2, 8.16, 22.96], [-9.96, 0.7, 22.94], [-7.31, 5.09, 22.61], [-10.1, 3.77, 23.4], [-7.83, 6.54, 23.25], [-10.67, 2.2, 23.3], [-5.54, 8.28, 23.45], [-8.46, 0.23, 23.66], [-9.62, 7.01, 24.63], [-9.99, 4.71, 24.83], [-8.5, 1.68, 54.65], [-6.69, 8.82, 53.92], [-6.69, 4.51, 53.1], [-8.5, 2.86, 52.4], [-8.5, 7.23, 51.5], [-6.69, 1.24, 51.61], [-6.69, 5.62, 50.76], [-8.5, 3.96, 50.03], [-8.5, 8.49, 49.1], [-6.69, 6.72, 48.47], [-6.68, 2.28, 47.38], [-8.5, 4.05, 46.74], [-8.5, 8.4, 45.84], [-6.68, 1.2, 45.1], [-6.68, 5.62, 44.32], [-8.5, 2.78, 44.3], [-8.49, 7.2, 43.52], [-6.68, -0.01, 42.78], [-6.68, 4.34, 41.87], [-8.5, 6.11, 41.24], [-8.5, 1.68, 40.14], [-6.68, 8.77, 39.51], [-6.68, 4.42, 38.61], [-8.5, 2.77, 37.86], [-8.5, 7.22, 37.08], [-6.68, 1.18, 37.07], [-6.68, 5.63, 36.29], [-8.5, 3.97, 35.55], [-8.5, 8.49, 34.64], [-6.69, 6.72, 34.01], [-6.68, 2.28, 32.92], [-8.5, 4.05, 32.28], [-8.51, 8.42, 31.44], [-6.68, 1.18, 30.65], [-6.68, 5.62, 29.95], [-8.51, 2.78, 29.86], [-8.56, 7.21, 29.18], [-6.7, 8.83, 28.37], [-6.74, 4.16, 27.79], [-8.38, 6.07, 26.94], [-1.25, 1.68, 54.65], [-10.31, 8.82, 53.92], [-10.32, 4.51, 53.1], [-1.25, 2.86, 52.4], [-1.25, 7.23, 51.5], [-10.32, 1.24, 51.61], [-10.31, 5.62, 50.76], [-1.24, 3.96, 50.03], [-1.25, 8.49, 49.1], [-10.31, 6.72, 48.47], [-10.31, 2.28, 47.38], [-1.24, 4.05, 46.74], [-1.24, 8.4, 45.84], [-10.31, 1.2, 45.1], [-10.31, 5.62, 44.32], [-1.24, 2.78, 44.3], [-1.24, 7.2, 43.52], [-10.31, -0.01, 42.78], [-10.31, 4.34, 41.87], [-1.24, 6.11, 41.24], [-1.24, 1.68, 40.14], [-10.31, 8.77, 39.51], [-10.31, 4.42, 38.61], [-1.24, 2.77, 37.86], [-1.24, 7.22, 37.08], [-10.31, 1.18, 37.07], [-10.31, 5.63, 36.29], [-1.24, 3.97, 35.55], [-1.25, 8.49, 34.64], [-10.31, 6.72, 34.01], [-10.31, 2.28, 32.92], [-1.24, 4.05, 32.28], [-1.26, 8.38, 31.36], [-10.35, 1.19, 30.63], [-10.37, 5.64, 29.81], [-1.25, 2.78, 29.85], [-1.24, 7.21, 29.01], [-10.3, 0.03, 28.31], [-10.33, 4.34, 26.85], [-1.26, 6.32, 26.55], [-4.88, 1.68, 54.65], [-3.06, 8.82, 53.92], [-3.06, 4.51, 53.1], [-4.87, 2.86, 52.4], [-4.88, 7.23, 51.5], [-3.06, 1.24, 51.61], [-3.06, 5.62, 50.76], [-4.87, 3.96, 50.03], [-4.87, 8.49, 49.1], [-3.06, 6.72, 48.47], [-3.06, 2.28, 47.38], [-4.87, 4.05, 46.74], [-4.87, 8.4, 45.84], [-3.06, 1.2, 45.1], [-3.05, 5.62, 44.32], [-4.87, 2.78, 44.3], [-4.87, 7.2, 43.52], [-3.05, -0.01, 42.78], [-3.05, 4.34, 41.87], [-4.87, 6.11, 41.24], [-4.87, 1.68, 40.14], [-3.05, 8.77, 39.51], [-3.06, 4.42, 38.61], [-4.87, 2.77, 37.86], [-4.87, 7.22, 37.08], [-3.06, 1.18, 37.07], [-3.06, 5.63, 36.29], [-4.87, 3.97, 35.55], [-4.87, 8.49, 34.64], [-3.06, 6.72, 34.01], [-3.06, 2.28, 32.92], [-4.87, 4.05, 32.28], [-4.86, 8.4, 31.4], [-3.03, 1.19, 30.63], [-3.03, 5.58, 29.67], [-4.87, 2.78, 29.85], [-4.84, 7.22, 29.11], [-3.08, 8.88, 28.3], [-2.99, 4.38, 26.93], [-5.01, 5.98, 26.83]], "largest_force_eV_per_A": 0.04}, "run_times": ["structure search with the learned potential PET-MAD and D3 (264 atoms): 819 s on 16 vCPUs (AMD EPYC).", "r²SCAN+rVV10 potentials and edges of a bulk crystal in our DFT code, 2 runs (20 to 24 atoms): 5 to 20 s each on 16 vCPUs (AMD EPYC).", "HSE06 band edges of a bulk crystal in our DFT code (24 atoms): 12 s on 16 vCPUs (AMD EPYC).", "HSE06 band edges of a bulk crystal in our DFT code (20 atoms): 7 s on 60 vCPUs (AMD EPYC).", "r²SCAN+rVV10 relaxation of a slab in our DFT code, 3 runs (120 to 264 atoms): 85 to 1,012 s each on 16 vCPUs (AMD EPYC).", "r²SCAN+rVV10 single point of a slab in our DFT code (264 atoms): 225 s on 60 vCPUs (AMD EPYC).", "r²SCAN+rVV10 single point of a slab in our DFT code, 2 runs (120 to 144 atoms): 101 to 118 s each on 16 vCPUs (AMD EPYC)."]}